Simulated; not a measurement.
{"material": "Pmc2₁ AlGaN₂(010) [wurtzite (10-10)] on F-43m SiC(111)B", "family": "junctions of semiconductors and insulators", "design": {"substrate": "SiC", "film": "AlGaN2", "fit": 1}, "method": "One abrupt interface between two stoichiometric slabs in vacuum, at 0 K, with the film strained to the substrate. Indices are on the axes of each space group's standard setting. Each crystal was relaxed beforehand in r²SCAN+rVV10 in VASP. The learned potential PET-MAD ranked its faces and endings, and with D3 chose the arrangement, and but for magnetic metals and some other magnets set the film's thinning and inner displacements and each slab's far face, which DFT holds as they are. r²SCAN+rVV10 in our DFT code (PAW, 480 eV, dipole correction) relaxed up to 6 Å on each side of the interface, and the same atoms of each slab alone, for up to three pairs of endings. The values are those of the pair whose joined cell has the lowest energy in that DFT, once their unlike far faces are allowed for. The joined cells have the same atoms, and what one far face costs more than another is taken from single points of the same method, on slabs as wide as one repeat of the ending, which have those far faces, as the potential relaxed them, under the same top. Band edges are those of the unstrained bulk crystals in HSE06, plus any spin–orbit shift, lined up by the atoms' potentials in each slab's middle, and followed to the interface along any field there. The spin–orbit shifts of AlGaN₂ are from r²SCAN in VASP.", "check_against_measurements": {"summary": "The valence offsets were compared with published measurements on 103 pairs, whatever face was measured, and the conduction offsets on 40, many of them derived from measured gaps. They were 0.91 and 0.93 eV off (root mean square). Half of the valence offsets were within 0.38 eV, but 19 missed by over 1 eV, and the worst by 3.9 eV. Sorted afterwards, those with a face that is said to be made neutral by a partly filled plane, or with a warning of a field, did no better than predicting no change, and those with a gap of over 6 eV were about 1.2 eV off. The work and the dipole are unchecked. About a fifth of the library was added after this comparison: most of its magnets, ordered alloys and semimetals, every crystal of over 24 atoms, and those with Pr, Nd or a noble gas.", "properties": {"valence offset": {"bar": "missed, with a mean error in a change of 0.92 eV, against a bar of 0.35 and 1.76 for predicting no change", "least_change_taken_as_resolved": "0.95 eV"}, "conduction offset": {"bar": "missed, with a mean error in a change of 0.70 eV, against a bar of 0.35 and 1.42 for predicting no change", "least_change_taken_as_resolved": "0.95 eV"}}}, "known_limit": "Our DFT code often warns that a k-mesh, which is shifted off Γ, lacks the crystal's symmetry. For 107 bulk crystals with that warning, the HSE06 gaps were within 0.1 eV of VASP's. Its effect on the slabs is untested.", "warnings": ["Under this face, AlGaN₂'s ordered cell has planes with unlike shares of Ga and Al, where a random alloy's are alike. So its bare levels and the values belong to this ordering and ending, and needn't be the alloy's.", "AlGaN₂ is a small ordered cell, which stands for a crystal whose mixed atoms are usually disordered. Its gap and band edges may differ from a random one's by a few tenths of an eV.", "Nothing tests how far the two crystals would react in time, or whether this interface could be grown. Other faces, endings or oxygen contents can give very different values."], "caution": "Some of these results are doubtful; see the notes after them.", "substrate": {"formula": "SiC", "space_group": "F-43m", "lattice_lengths_A": [4.35, 4.35, 4.35], "face": "(111)B", "cells_in_the_ending": 4, "outer_planes_before_relaxing": "Si, C₄ at 1.9 Å, Si₄ at 2.5 Å", "on_the_relaxed_bare_face": "each element's outermost atom lies at a depth of 0.0 Å for Si and 0.9 Å for C", "hse06_gap_eV": 2.22, "r2scan_rvv10_gap_without_spin_orbit_coupling_eV": 1.68, "spin_orbit_coupling_included": false, "bare_ionisation_energy_eV": 5.88, "bare_electron_affinity_eV": 3.66}, "film": {"formula": "AlGaN2", "space_group": "Pmc2_1", "lattice_lengths_A": [3.141, 5.435, 5.088], "face": "(010)", "cells_in_the_ending": 1, "outer_planes_before_relaxing": "GaN, AlN at 0.9 Å, AlN at 2.7 Å", "on_the_relaxed_bare_face": "each element's outermost atom lies at a depth of 0.0 Å for N, 0.2 Å for Ga and 0.7 Å for Al", "note": "The lattice lengths are the unstrained crystal's, and the bare levels the strained film's.", "hse06_gap_eV": 4.39, "r2scan_rvv10_gap_without_spin_orbit_coupling_eV": 3.55, "spin_orbit_coupling_included": true, "bare_ionisation_energy_eV": 6.92, "bare_electron_affinity_eV": 2.53}, "fit": "2 cells of AlGaN₂(010) on 4 of SiC(111)B, in 32.8 Å² and 136 atoms; the film is strained by +4.7% and −2.1% in the plane and −0.3% along its normal", "values": {"valence_offset_eV": -0.46, "conduction_offset_eV": 1.71, "work_of_separation_J_per_m2": 2.85, "shortest_distance_across_A": 1.68, "interface_dipole_eV": 0.58, "alignment": "straddling (type I), with the lower conduction edge in SiC and the higher valence edge in SiC"}, "standard_errors": {}, "definitions": {"valence_offset_eV": "The film's valence edge less the substrate's.", "conduction_offset_eV": "The film's conduction edge less the substrate's.", "work_of_separation_J_per_m2": "The energy to part the interface into two relaxed slabs, with the film still strained.", "shortest_distance_across_A": "The shortest distance between an atom of the substrate and one of the film.", "interface_dipole_eV": "How far joining raises the film's levels against the substrate's, from where a common vacuum level puts them."}, "search": ["the learned potential PET-MAD, with D3's dispersion, relaxed 32 placings of 2 pairs of endings, and has a work of separation of 2.94 J/m² for this one", "SiC(111)B is made neutral by a partly filled outer plane, and ends, before relaxing and in 4 cells of its face, in Si, C₄ at 1.9 Å, Si₄ at 2.5 Å", "AlGaN₂ ends, before relaxing and in one cell of its face, in GaN, AlN at 0.9 Å, AlN at 2.7 Å", "AlGaN₂'s indices are on its ordered cell's axes, and its (010) is the (10-10) face of its parent wurtzite"], "other_endings": ["in the same DFT with SiC ending in C₃, Si₄ at 0.6 Å, C₄ at 2.5 Å, which ranks 0.68 J/m² behind: valence offset −1.22 eV, conduction offset +0.94 eV, dipole −1.97 eV and work of separation 3.09 J/m², with a bare ionisation energy of 7.67 eV for SiC and N–C nearest across (its joined cell's furthest atom, of Si, moved 0.49 Å; less sure, for a field in a slab, next to no gap in the joined cell and states deep in a bare slab's gap)"], "bonding": "shortest distance across 1.68 Å (N–Si, the film's atom first); contacts within 1.17 times their covalent radii and 0.7 Å of both atoms' shortest: N–Si 3.1 per nm² at 1.68 Å, Ga–C 6.1 per nm² at 2.13–2.29 Å", "structure": {"cell_A": [[6.152, 0.0, 0.0], [-3.076, 5.328, 0.0], [0.0, 0.0, 56.0]], "symbols": "Si Si Si C C C C Si Si Si Si C C C C Si Si Si Si C C C C Si Si Si Si C C C C Si Si Si Si C C C C Si Si Si Si C C C C Si Si Si Si C C C C Si Si Si Si C C C C Si Si Si Si C C C C Si Ga N Al N N Al N Ga Ga N Al N N Al N Ga Ga N Al N N Al N Ga Ga N Al N N Al N Ga Ga N Al N N Al N Ga Ga N Al N N Al N Ga Ga N Al N N Al N Ga Ga N Al N N Al N Ga", "substrate_atoms": 72, "positions_from_the_learned_potential_A": [[-1.5, 2.64, 6.74], [0.0, 0.04, 6.74], [1.5, 2.64, 6.74], [1.52, 0.9, 7.03], [0.0, 3.52, 7.03], [4.64, 0.9, 7.03], [3.08, 3.55, 6.98], [0.0, 3.56, 8.91], [1.55, 0.88, 8.91], [3.08, 3.55, 8.99], [4.61, 0.88, 8.91], [3.08, 1.77, 9.54], [1.54, 4.44, 9.54], [0.0, 1.78, 9.56], [-1.54, 4.44, 9.54], [1.54, 4.44, 11.44], [3.08, 1.78, 11.44], [-1.54, 4.44, 11.44], [0.0, 1.78, 11.44], [4.61, 2.66, 12.07], [6.15, 0.0, 12.07], [1.54, 2.66, 12.07], [3.08, 0.0, 12.07], [0.0, -0.0, 13.95], [-1.54, 2.66, 13.95], [3.08, -0.0, 13.95], [1.54, 2.66, 13.95], [-0.0, 3.55, 14.58], [1.54, 0.89, 14.58], [3.08, 3.55, 14.58], [4.61, 0.89, 14.58], [1.54, 0.89, 16.47], [0.0, 3.55, 16.47], [4.61, 0.89, 16.47], [3.08, 3.55, 16.47], [1.54, 4.44, 17.09], [3.08, 1.78, 17.09], [-1.54, 4.44, 17.09], [0.0, 1.78, 17.09], [3.08, 1.78, 18.98], [1.54, 4.44, 18.98], [-0.0, 1.78, 18.98], [-1.54, 4.44, 18.98], [0.0, -0.0, 19.61], [-1.54, 2.66, 19.61], [3.08, -0.0, 19.61], [1.54, 2.66, 19.61], [-1.54, 2.66, 21.49], [-3.08, 5.33, 21.49], [1.54, 2.66, 21.49], [-0.0, 5.33, 21.49], [1.54, 0.89, 22.12], [0.0, 3.55, 22.12], [4.61, 0.89, 22.12], [3.08, 3.55, 22.12], [-0.01, 3.53, 23.99], [1.53, 0.89, 24.03], [3.08, 3.55, 23.99], [4.63, 0.91, 23.99], [3.09, 1.77, 24.63], [1.51, 4.45, 24.51], [-0.01, 1.78, 24.73], [-1.52, 4.43, 24.63], [1.46, 4.49, 26.32], [3.08, 1.74, 26.51], [-1.5, 4.46, 26.51], [0.01, 1.77, 26.75], [4.5, 2.73, 27.33], [3.03, 5.23, 27.04], [1.61, 2.75, 27.04], [0.01, 5.32, 27.18], [2.76, 3.73, 28.13], [1.32, 1.02, 49.05], [2.88, 0.12, 49.26], [-0.41, 3.79, 48.51], [1.28, 2.82, 48.42], [-1.01, 4.14, 46.68], [-2.68, 5.1, 46.6], [2.11, 4.11, 45.77], [0.36, 5.12, 45.75], [1.15, 1.11, 43.92], [2.89, 0.11, 43.9], [-0.39, 3.78, 43.02], [1.29, 2.8, 42.97], [-1.01, 4.13, 41.27], [-2.69, 5.11, 41.23], [2.12, 4.11, 40.35], [0.38, 5.11, 40.32], [1.15, 1.11, 38.5], [2.89, 0.11, 38.48], [-0.39, 3.78, 37.6], [1.29, 2.8, 37.55], [-1.01, 4.13, 35.85], [-2.69, 5.11, 35.81], [2.12, 4.11, 34.93], [0.38, 5.11, 34.9], [1.15, 1.12, 33.11], [2.89, 0.11, 33.04], [-0.37, 3.78, 32.16], [1.3, 2.81, 32.2], [-1.01, 4.17, 30.36], [-2.67, 5.18, 30.46], [2.17, 4.08, 29.66], [0.27, 5.17, 29.3], [2.85, 3.68, 49.05], [4.41, 2.78, 49.26], [4.21, 1.13, 48.51], [5.89, 0.15, 48.42], [3.6, 1.48, 46.68], [1.93, 2.44, 46.6], [0.58, 1.44, 45.77], [-1.17, 2.46, 45.75], [2.69, 3.78, 43.92], [4.43, 2.78, 43.9], [4.23, 1.12, 43.02], [5.91, 0.14, 42.97], [3.6, 1.47, 41.27], [1.92, 2.45, 41.23], [0.59, 1.44, 40.35], [-1.16, 2.45, 40.32], [2.69, 3.78, 38.5], [4.43, 2.78, 38.48], [4.23, 1.12, 37.6], [5.91, 0.14, 37.55], [3.6, 1.47, 35.85], [1.92, 2.45, 35.81], [0.59, 1.44, 34.93], [-1.16, 2.45, 34.9], [2.7, 3.77, 33.11], [4.44, 2.77, 33.03], [4.23, 1.1, 32.16], [5.9, 0.13, 32.2], [3.58, 1.45, 30.36], [1.87, 2.39, 30.46], [0.53, 1.47, 29.65], [-1.08, 2.4, 29.53]], "relaxed_positions_A": [[-1.5, 2.64, 6.74], [0.0, 0.04, 6.74], [1.5, 2.64, 6.74], [1.52, 0.9, 7.03], [0.0, 3.52, 7.03], [4.64, 0.9, 7.03], [3.08, 3.55, 6.98], [0.0, 3.56, 8.91], [1.55, 0.88, 8.91], [3.08, 3.55, 8.99], [4.61, 0.88, 8.91], [3.08, 1.77, 9.54], [1.54, 4.44, 9.54], [0.0, 1.78, 9.56], [-1.54, 4.44, 9.54], [1.54, 4.44, 11.44], [3.08, 1.78, 11.44], [-1.54, 4.44, 11.44], [0.0, 1.78, 11.44], [4.61, 2.66, 12.07], [6.15, 0.0, 12.07], [1.54, 2.66, 12.07], [3.08, 0.0, 12.07], [0.0, 0.0, 13.95], [-1.54, 2.66, 13.95], [3.08, 0.0, 13.95], [1.54, 2.66, 13.95], [0.0, 3.55, 14.58], [1.54, 0.89, 14.58], [3.08, 3.55, 14.58], [4.61, 0.89, 14.58], [1.54, 0.89, 16.47], [0.0, 3.55, 16.47], [4.61, 0.89, 16.47], [3.08, 3.55, 16.47], [1.54, 4.44, 17.09], [3.08, 1.78, 17.09], [-1.54, 4.44, 17.09], [0.0, 1.78, 17.09], [3.08, 1.78, 18.98], [1.54, 4.44, 18.98], [0.0, 1.78, 18.98], [-1.54, 4.44, 18.98], [0.0, 0.0, 19.61], [-1.54, 2.66, 19.61], [3.08, 0.0, 19.61], [1.54, 2.66, 19.61], [-1.54, 2.66, 21.49], [-3.08, 5.33, 21.49], [1.54, 2.66, 21.49], [0.0, 5.33, 21.49], [1.54, 0.89, 22.12], [0.0, 3.55, 22.12], [4.61, 0.89, 22.12], [3.08, 3.55, 22.12], [-0.01, 3.53, 23.99], [1.53, 0.89, 24.03], [3.08, 3.55, 24.0], [4.63, 0.91, 23.99], [3.1, 1.77, 24.63], [1.52, 4.45, 24.52], [-0.01, 1.78, 24.74], [-1.52, 4.43, 24.63], [1.46, 4.48, 26.33], [3.08, 1.74, 26.51], [-1.5, 4.46, 26.51], [0.01, 1.77, 26.76], [4.5, 2.73, 27.34], [3.04, 5.23, 27.06], [1.61, 2.75, 27.06], [0.01, 5.32, 27.19], [2.77, 3.73, 28.15], [1.31, 1.02, 49.07], [2.87, 0.12, 49.27], [-0.41, 3.79, 48.53], [1.28, 2.82, 48.43], [-1.02, 4.14, 46.69], [-2.69, 5.1, 46.61], [2.11, 4.11, 45.78], [0.36, 5.12, 45.76], [1.15, 1.12, 43.94], [2.89, 0.11, 43.91], [-0.39, 3.78, 43.03], [1.29, 2.8, 42.99], [-1.02, 4.13, 41.28], [-2.7, 5.11, 41.24], [2.12, 4.11, 40.36], [0.38, 5.11, 40.34], [1.15, 1.12, 38.52], [2.89, 0.11, 38.49], [-0.39, 3.78, 37.61], [1.29, 2.8, 37.57], [-1.02, 4.13, 35.86], [-2.7, 5.11, 35.82], [2.12, 4.11, 34.94], [0.38, 5.11, 34.92], [1.14, 1.12, 33.12], [2.88, 0.11, 33.06], [-0.38, 3.79, 32.17], [1.29, 2.82, 32.21], [-1.02, 4.18, 30.37], [-2.69, 5.19, 30.47], [2.16, 4.08, 29.67], [0.27, 5.17, 29.3], [2.85, 3.68, 49.07], [4.41, 2.78, 49.27], [4.21, 1.13, 48.53], [5.89, 0.15, 48.43], [3.6, 1.48, 46.69], [1.93, 2.44, 46.61], [0.57, 1.44, 45.78], [-1.18, 2.46, 45.76], [2.69, 3.78, 43.94], [4.43, 2.78, 43.91], [4.23, 1.12, 43.03], [5.91, 0.14, 42.99], [3.6, 1.47, 41.28], [1.92, 2.45, 41.24], [0.58, 1.44, 40.36], [-1.16, 2.45, 40.34], [2.69, 3.78, 38.52], [4.43, 2.78, 38.49], [4.23, 1.12, 37.61], [5.91, 0.14, 37.57], [3.6, 1.47, 35.86], [1.92, 2.45, 35.82], [0.58, 1.44, 34.94], [-1.16, 2.45, 34.92], [2.7, 3.77, 33.12], [4.44, 2.77, 33.05], [4.22, 1.1, 32.17], [5.9, 0.14, 32.21], [3.57, 1.46, 30.37], [1.85, 2.4, 30.47], [0.51, 1.48, 29.68], [-1.1, 2.41, 29.54]], "largest_force_eV_per_A": 0.069}, "notes_on_the_results": {"warnings": ["Alone, the slab of SiC carries a field, by which its bare levels were moved 0.24 eV.", "Alone, the slab of SiC has states deep in its gap, as a face that isn't fully reconstructed does. Its bare levels, the dipole and the work may therefore be far from a real surface's, and so may the line-up where the crystals hardly bond.", "The joined cell has rearranged, moving an atom of Si in SiC by 1.8 Å, and another search could end elsewhere.", "Alone, the slab of SiC has rearranged, moving an atom of Si by 2.0 Å, much as in the joined cell. Its bare levels are that slab's, and the work is measured against it.", "The comparison with measurements ranked the pairs of endings by their works of separation less the learned potential's costs of cutting their faces, and wasn't repeated with this ranking."]}, "run_times": ["structure search with the learned potential PET-MAD and D3 (136 atoms): 249 s on 16 vCPUs (Intel Xeon).", "r²SCAN+rVV10 potentials and edges of a bulk crystal in our DFT code, 2 runs (2 to 8 atoms): 5 to 6 s each on 16 vCPUs (AMD EPYC, Intel Xeon).", "HSE06 band edges of a bulk crystal in our DFT code, 2 runs (2 to 8 atoms): 7 to 8 s each on 16 vCPUs (AMD EPYC, Intel Xeon).", "r²SCAN+rVV10 relaxation of a slab in our DFT code, 5 runs (64 to 136 atoms): 37 to 420 s each on 16 vCPUs (AMD EPYC, Intel Xeon).", "r²SCAN+rVV10 single point of a slab in our DFT code, 5 runs (64 to 136 atoms): 25 to 95 s each on 16 vCPUs (AMD EPYC, Intel Xeon).", "r²SCAN+rVV10 single points of two or three slabs that differ in their far faces, for the ranking, in our DFT code (72 to 80 atoms): 175 s on 16 vCPUs (Intel Xeon).", "HSE06 band edges of SiC, at listed points and over the zone, in our DFT code (2 atoms): 7 s on 16 vCPUs (Intel Xeon).", "HSE06 band edges of AlGaN₂, at listed points and over the zone, in our DFT code (8 atoms): 20 s on 16 vCPUs (Intel Xeon)."]}